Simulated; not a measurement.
{"formula": "Bi2ZnO6", "space_group": "P4_2/mnm", "property": "quasiparticle band gap", "method": {"name": "G₀W₀ from HSE06 with the DFT code's correction for the incomplete basis and the self-energy's off-diagonal terms, without phonons or spin–orbit coupling", "program": "The DFT code, with the basis correction and the off-diagonal terms from", "known_error": "In our tests on 8 compounds of Zn, G₀W₀ from HSE06 with the basis correction and the self-energy's diagonal alone missed 4 measured band gaps by 0.7 eV on average (by 21% in the median) and by 1.1 at worst, and was always too wide. It lay from 0.38 eV above to 1.57 eV above the 4 measured optical gaps, which excitons can lower, and differed from them by 25% in the median. Spin–orbit coupling was left out of those tests. This record also has the off-diagonal terms, which usually narrow the gaps of Zn's oxides. With them, we have no test against measurement on like compounds. In our tests on nine simple compounds of Tl, Pb or Bi, with an extrapolated basis, G₀W₀ from r²SCAN was 0.7 eV too wide on average without spin–orbit coupling, and a start from HSE06 adds about 0.25 eV."}, "notes": ["Spin–orbit coupling on Bi can narrow the gap by tenths of an eV or more where its p or d states form a band edge, above all a degenerate one."], "caution": "The crystal's structure or ground state is in some doubt; see the notes after the results.", "structure": {"cell": {"a": 4.853, "c": 9.78}, "sites": [["Bi", "4e", 0, 0, 0.3328], ["Zn", "2a", 0, 0, 0], ["O", "4f", 0.3029, 0.3029, 0], ["O", "8j", 0.3074, 0.3074, 0.3346]], "relaxed_in": "r²SCAN", "starting_structure": "a guess, made by putting other elements into another crystal's structure, and relaxing or resizing it with learned potentials"}, "values": {"band_gap_eV": 0.95, "gap_type": "direct", "valence_top_at": "Γ", "conduction_bottom_at": "Γ", "least_direct_gap_eV": 0.95, "numerical_error_eV": 0.25, "quasiparticle_weight_at_valence_top": 0.72, "quasiparticle_weight_at_conduction_bottom": 0.79, "gap_between_the_same_states_in_HSE06_eV": 0.6, "gap_between_the_same_states_with_bare_exchange_eV": 7.5, "band_gap_with_spin_orbit_eV": null}, "measured": ["Measured: band gap 1.8 eV (approximate, n-type conducting).", "Measured: band gap 1.8 eV (approximate, n-type conductor).", "Measured: optical gap 1.53 eV (diffuse reflectance)."], "ground_state": {"method": "r²SCAN", "program": "dft", "energy_above_hull_meV_per_atom": 48, "band_gap_eV": 0.0, "band_gap_with_spin_orbit_eV": 0.0, "magnetic_order": "none"}, "notes_on_the_results": {"notes": ["In HSE06, G₀W₀'s two edge states lie 0.09 eV farther apart than HSE06's own band edges.", "On 64 k-points, with the screening and the empty bands cut off at 100 eV, G₀W₀'s gap is an unconverged 0.77 eV between the two states that form the edges with the basis correction, but before the bands mix. Extrapolating the mesh, from 32 and 64 points, changes that by +0.01 eV. The DFT code's own correction for the incomplete basis, taken from two further runs on that finer mesh, one without it and one with it and with the program's own choice of bands and screening cutoff, changes it by +0.15 eV. The self-energy's off-diagonal terms, which let the bands mix, are from one more run on that mesh, and change the gap by +0.02 eV. The numerical error is about ±0.25 eV, mostly from the basis. The basis's share of that error isn't measured for this crystal, but is taken as 40% of the correction, and at least 0.25 eV. That of the mixing isn't estimated, and is left out.", "Where HSE06 mixes Zn's filled 3d levels into the valence top, the off-diagonal terms can undo part of that and raise the top, though no second code has checked by how much.", "The weights Z, the gaps between the same states and any remark on the bands' order are for the states before they mix.", "The compact d levels of Zn converge very slowly with the basis in GW, so where they form a band edge, the gap rests on the DFT code's correction for that basis, and may be off by a few tenths of an eV. Its accuracy isn't established for Zn, where the error may be larger.", "The gap with spin–orbit coupling isn't given. The coupling's effect is taken from r²SCAN's band edges, and without a hybrid the crystal has hardly any gap.", "The quasiparticle equation is linearised, but for the off-diagonal terms' effect, which is the difference between its roots with and without them. The weights Z are from the runs without the basis correction.", "The DFT code gives the quasiparticle levels and their correction for the basis, and our own scripts extrapolate them in k-points and interpolate them onto a denser mesh of k-points.", "The remaining notes are on the crystal's structure and ground state.", "The ground state's bands, in r²SCAN, touch or overlap only slightly, and that functional can close a real gap."]}, "run_times": {"this_property": ["G₀W₀@HSE06 quasiparticle energies with their ground state, 2 runs (18 atoms, 601 bands, 100 eV screening cutoff): 38 s (32 k-points) and 71 s (64 k-points) on 16 vCPUs (AMD EPYC).", "r²SCAN single point with band energies (18 atoms, 192 k-points, bands at 11 k-points): 16 s on 4 vCPUs (AMD EPYC).", "G₀W₀@HSE06 quasiparticle energies without the basis correction, with their ground state (18 atoms, 64 k-points, 601 bands, 100 eV screening cutoff): 12 min on 4 vCPUs (Intel Xeon).", "G₀W₀@HSE06 quasiparticle energies with the basis correction, with their ground state (18 atoms, 64 k-points, 390 bands, 100 eV screening cutoff): 11 min on 4 vCPUs (Intel Xeon).", "G₀W₀@HSE06 quasiparticle energies with the basis correction and off-diagonal terms, with their ground state (18 atoms, 64 k-points, 390 bands, 100 eV screening cutoff): 4.2 min on 4 vCPUs (Intel Xeon).", "Together these used 2.3 vCPU-hours."]}}